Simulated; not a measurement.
{"material": "Cc Cu₂SnS₃(010) on P31c Si₃N₄(10-10)", "family": "junctions of semiconductors and insulators", "design": {"substrate": "Si3N4 P31c", "film": "Cu2SnS3", "fit": 1}, "method": "One abrupt interface between two stoichiometric slabs in vacuum, at 0 K, with the film strained to the substrate. Indices are on the axes of each space group's standard setting. Each crystal was relaxed beforehand in r²SCAN+rVV10 in VASP. The learned potential PET-MAD ranked its faces and endings, and with D3 chose the arrangement, and but for magnetic metals and some other magnets set the film's thinning and inner displacements and each slab's far face, which DFT holds as they are. r²SCAN+rVV10 in our DFT code (PAW, 480 eV, dipole correction) relaxed up to 6 Å on each side of the interface, and the same atoms of each slab alone, for up to three pairs of endings. The values are those of the pair with the highest work of separation less the cost of its two cuts, which is the potential's less what the bare slabs gain in DFT. Band edges are those of the unstrained bulk crystals in HSE06, plus any spin–orbit shift from r²SCAN in VASP, lined up by the atoms' potentials in each slab's middle, and followed to the interface along any field there.", "check_against_measurements": {"summary": "The valence offsets were compared with published measurements on 103 pairs, whatever face was measured, and the conduction offsets on 40, many of them derived from measured gaps. They were 0.91 and 0.93 eV off (root mean square). Half of the valence offsets were within 0.38 eV, but 19 missed by over 1 eV, and the worst by 3.9 eV. Sorted afterwards, those with a face that is said to be made neutral by a partly filled plane, or with a warning of a field, did no better than predicting no change, and those with a gap of over 6 eV were about 1.2 eV off. The work and the dipole are unchecked. About a fifth of the library was added after this comparison: most of its magnets, ordered alloys and semimetals, every crystal of over 24 atoms, and those with Pr, Nd or a noble gas.", "properties": {"valence offset": {"bar": "missed, with a mean error in a change of 0.92 eV, against a bar of 0.35 and 1.76 for predicting no change", "least_change_taken_as_resolved": "0.95 eV"}, "conduction offset": {"bar": "missed, with a mean error in a change of 0.70 eV, against a bar of 0.35 and 1.42 for predicting no change", "least_change_taken_as_resolved": "0.95 eV"}}}, "known_limit": "Our DFT code often warns that a k-mesh, which is shifted off Γ, lacks the crystal's symmetry. For 107 bulk crystals with that warning, the HSE06 gaps were within 0.1 eV of VASP's. Its effect on the slabs is untested.", "warnings": ["Only those faces of Si₃N₄ that have small cells were tried, so it may have one of lower energy.", "Nothing tests how far the two crystals would react in time, or whether this interface could be grown. Other faces, endings or oxygen contents can give very different values."], "caution": "Some of these results are doubtful; see the notes after them.", "substrate": {"formula": "Si3N4", "space_group": "P31c", "lattice_lengths_A": [7.744, 7.744, 5.614], "face": "(10-10)", "cells_in_the_ending": 1, "outer_planes_before_relaxing": "Si, SiN at 0.7 Å, N₄ at 1.2 Å, Si at 1.7 Å (the cut goes through a plane of Si₂, and leaves it partly filled, with Si)", "on_the_relaxed_bare_face": "each element's outermost atom lies at a depth of 0.0 Å for Si and 0.1 Å for N", "hse06_gap_eV": 6.14, "r2scan_rvv10_gap_without_spin_orbit_coupling_eV": 5.31, "spin_orbit_coupling_included": false, "bare_ionisation_energy_eV": 6.66, "bare_electron_affinity_eV": 0.52}, "film": {"formula": "Cu2SnS3", "space_group": "Cc", "lattice_lengths_A": [6.613, 11.466, 6.634], "face": "(010)", "cells_in_the_ending": 1, "outer_planes_before_relaxing": "CuSnS₂, Cu₂S₂ at 1.9 Å", "on_the_relaxed_bare_face": "each element's outermost atom lies at a depth of 0.0 Å for S, 0.6 Å for Cu and 0.7 Å for Sn", "note": "The lattice lengths are the unstrained crystal's, and the bare levels the strained film's.", "hse06_gap_eV": 0.6, "r2scan_rvv10_gap_without_spin_orbit_coupling_eV": 0.04, "spin_orbit_coupling_included": true, "bare_ionisation_energy_eV": 5.6, "bare_electron_affinity_eV": 5.0}, "fit": "2 cells of Cu₂SnS₃(010) on 2 of Si₃N₄(10-10), with [101] along [1-210], in 86.9 Å² and 264 atoms; the film is strained by +3.7% and +1.4% in the plane and −2.3% along its normal", "values": {"valence_offset_eV": 2.15, "conduction_offset_eV": -3.39, "work_of_separation_J_per_m2": 1.66, "shortest_distance_across_A": 2.04, "interface_dipole_eV": 1.09, "alignment": "straddling (type I), with the lower conduction edge in Cu₂SnS₃ and the higher valence edge in Cu₂SnS₃"}, "standard_errors": {}, "definitions": {"valence_offset_eV": "The film's valence edge less the substrate's.", "conduction_offset_eV": "The film's conduction edge less the substrate's.", "work_of_separation_J_per_m2": "The energy to part the interface into two relaxed slabs, with the film still strained.", "shortest_distance_across_A": "The shortest distance between an atom of the substrate and one of the film.", "interface_dipole_eV": "How far joining raises the film's levels against the substrate's, from where a common vacuum level puts them."}, "search": ["the learned potential PET-MAD, with D3's dispersion, relaxed 128 placings of 4 pairs of endings, and has a work of separation of 1.74 J/m² for this one", "Si₃N₄ ends, before relaxing and in one cell of its face, in Si, SiN at 0.7 Å, N₄ at 1.2 Å, Si at 1.7 Å (the cut goes through a plane of Si₂, and leaves it partly filled, with Si)", "Cu₂SnS₃ ends, before relaxing and in one cell of its face, in CuSnS₂, Cu₂S₂ at 1.9 Å"], "other_endings": ["in the same DFT with Cu₂SnS₃ ending in CuS, CuSnS₂ at 2.0 Å (the cut goes through a plane of Cu₂S₂, and leaves it partly filled, with CuS), which ranks 0.53 J/m² behind: valence offset +0.91 eV, conduction offset −4.63 eV, dipole +0.05 eV and work of separation 1.12 J/m², with a bare ionisation energy of 5.80 eV for Cu₂SnS₃ and Cu–N nearest across (its joined cell's furthest atom, of Cu, moved 2.93 Å; less sure, for next to no gap in the joined cell, states deep in a bare slab's gap, a rearranged joined cell and the start of a reaction or of mixing)", "in the same DFT with Si₃N₄ ending in N₂, Si₂N at 0.5 Å, Si at 1.1 Å, Si at 1.7 Å (the cut goes through a plane of N₄, and leaves it partly filled, with N₂), which ranks 0.55 J/m² behind: valence offset +1.42 eV, conduction offset −4.12 eV, dipole −1.41 eV and work of separation 1.34 J/m², with a bare ionisation energy of 8.44 eV for Si₃N₄ and Cu–N nearest across (its joined cell's furthest atom, of Cu, moved 1.40 Å; less sure, for next to no gap in the joined cell, a rearranged joined cell, a rearranged bare slab and the start of a reaction or of mixing)"], "bonding": "shortest distance across 2.04 Å (S–Si, the film's atom first); contacts within 1.17 times their covalent radii and 0.7 Å of both atoms' shortest: S–Si 2.3 per nm² at 2.04–2.06 Å, Sn–N 3.5 per nm² at 2.10–2.16 Å", "structure": {"cell_A": [[0.0, 7.744, 0.0], [-11.227, 0.0, 0.0], [0.0, 0.0, 56.0]], "symbols": "Si Si N N N N N Si Si Si Si N N N N N N Si Si Si Si N N N N N Si Si Si Si N N N N N Si Si Si Si N N N N N N Si Si Si Si N N N N N Si Si Si Si N N N N N Si Si Si Si N N N N N N Si Si Si Si N N N N N Si Si Si Si N N N N N Si Si Si Si N N N N N N Si Si Si Si N N N N N Si Si Si Si N N N N N Si Si Si Si N N N N N N Si Si Si Si N N N N N Si Si Si Si N N N N N Si Si Si Si N N N N N N Si Si Si Si N N N N N Si Si Cu S S Sn S Cu Cu S Sn S S Cu Cu S S Sn S Cu Cu S Sn S S Cu Cu S S Sn S Cu Cu S Sn S S Cu Cu S S Sn S Cu Cu S Sn S S Cu Cu S S Sn S Cu Cu S Sn S S Cu Cu S S Sn S Cu Cu S Sn S S Cu Cu S S Sn S Cu Cu S Sn S S Cu Cu S S Sn S Cu Cu S Sn S S Cu", "substrate_atoms": 168, "positions_from_the_learned_potential_A": [[-0.04, 0.75, 7.41], [-2.97, 2.34, 8.04], [-4.02, 1.05, 7.56], [-1.34, 1.63, 7.89], [-3.43, 3.83, 7.69], [-5.53, 6.88, 7.9], [-2.66, 6.31, 8.26], [-3.93, 7.31, 8.52], [-1.16, 6.42, 9.02], [-1.21, 1.58, 9.7], [-2.96, 4.72, 9.01], [-1.27, 4.86, 9.7], [-2.72, 2.3, 9.85], [-4.03, 7.73, 10.19], [-1.15, 7.7, 10.2], [-5.45, 2.43, 10.19], [-4.15, 4.97, 10.32], [-0.03, 4.11, 10.63], [-4.01, 1.61, 10.72], [-4.0, 6.41, 11.27], [-1.17, 7.4, 11.87], [-5.39, 6.51, 12.29], [-2.6, 6.5, 12.27], [-0.32, 3.87, 12.36], [-4.08, 1.69, 12.44], [-1.28, 1.16, 12.74], [-0.0, 2.3, 13.01], [-0.0, 5.22, 13.4], [-2.81, 1.35, 13.56], [-2.81, 6.17, 13.95], [-4.08, 5.03, 14.22], [-1.28, 5.56, 14.52], [-3.12, 7.74, 14.6], [-5.4, 2.66, 14.7], [-2.59, 2.63, 14.72], [-3.97, 3.56, 15.13], [-1.17, 2.56, 15.71], [-1.17, 5.5, 16.26], [-2.81, 0.22, 16.28], [-1.28, 1.03, 16.53], [-2.59, 6.32, 16.81], [-3.97, 3.87, 16.83], [-1.16, 3.87, 16.83], [-5.4, 6.32, 16.85], [-4.08, 1.03, 17.14], [-0.0, 0.22, 17.38], [-3.97, 5.5, 17.41], [-3.97, 2.56, 17.95], [-1.17, 3.56, 18.53], [-5.4, 2.63, 18.95], [-2.59, 2.66, 18.97], [-0.32, 0.0, 19.07], [-4.08, 5.56, 19.14], [-1.28, 5.03, 19.45], [-0.0, 6.17, 19.72], [-0.0, 1.35, 20.1], [-2.81, 5.22, 20.27], [-2.81, 2.3, 20.65], [-4.08, 1.16, 20.92], [-1.26, 1.72, 21.23], [-3.12, 3.88, 21.33], [-5.4, 6.51, 21.4], [-2.59, 6.5, 21.4], [-3.98, 7.41, 21.81], [-1.18, 6.42, 22.41], [-1.2, 1.63, 22.96], [-2.8, 4.11, 23.02], [-1.32, 4.96, 23.37], [-2.64, 2.45, 23.49], [-4.02, 7.73, 23.48], [-1.22, 7.74, 23.48], [-5.53, 2.45, 23.87], [-4.08, 4.89, 23.91], [-0.08, 4.68, 24.61], [-3.98, 1.59, 24.05], [-4.0, 6.45, 24.67], [-1.19, 7.29, 25.16], [-5.44, 6.47, 25.62], [-2.73, 6.8, 25.73], [-0.47, 3.72, 26.01], [-4.11, 1.57, 25.76], [-1.27, 0.99, 26.13], [-0.14, 2.13, 25.62], [-2.93, 0.6, 26.58], [-5.66, 0.75, 7.41], [-8.59, 2.34, 8.04], [-9.63, 1.05, 7.56], [-6.95, 1.63, 7.89], [-9.04, 3.83, 7.69], [-11.15, 6.88, 7.9], [-8.28, 6.31, 8.26], [-9.55, 7.31, 8.52], [-6.77, 6.42, 9.02], [-6.82, 1.58, 9.7], [-8.57, 4.72, 9.01], [-6.88, 4.86, 9.7], [-8.33, 2.3, 9.85], [-9.64, 7.73, 10.19], [-6.77, 7.7, 10.2], [-11.06, 2.43, 10.19], [-9.76, 4.97, 10.32], [-5.64, 4.11, 10.63], [-9.63, 1.61, 10.72], [-9.61, 6.41, 11.27], [-6.79, 7.4, 11.87], [-11.0, 6.51, 12.29], [-8.21, 6.5, 12.27], [-5.93, 3.87, 12.36], [-9.7, 1.69, 12.44], [-6.89, 1.16, 12.74], [-5.61, 2.3, 13.01], [-5.61, 5.22, 13.4], [-8.42, 1.35, 13.56], [-8.42, 6.17, 13.95], [-9.7, 5.03, 14.22], [-6.89, 5.56, 14.52], [-8.74, 7.74, 14.6], [-11.01, 2.66, 14.7], [-8.2, 2.63, 14.72], [-9.59, 3.56, 15.13], [-6.78, 2.56, 15.71], [-6.78, 5.5, 16.26], [-8.42, 0.22, 16.28], [-6.89, 1.03, 16.53], [-8.2, 6.32, 16.81], [-9.58, 3.87, 16.83], [-6.78, 3.87, 16.83], [-11.01, 6.32, 16.85], [-9.7, 1.03, 17.14], [-5.61, 0.22, 17.38], [-9.59, 5.5, 17.41], [-9.59, 2.56, 17.95], [-6.78, 3.56, 18.53], [-11.01, 2.63, 18.95], [-8.2, 2.66, 18.97], [-5.93, 0.0, 19.07], [-9.7, 5.56, 19.14], [-6.89, 5.03, 19.45], [-5.61, 6.17, 19.72], [-5.61, 1.35, 20.1], [-8.42, 5.22, 20.27], [-8.42, 2.3, 20.65], [-9.7, 1.16, 20.92], [-6.86, 1.72, 21.25], [-8.75, 3.88, 21.32], [-11.01, 6.5, 21.4], [-8.19, 6.5, 21.4], [-9.59, 7.4, 21.8], [-6.78, 6.43, 22.42], [-6.82, 1.63, 22.97], [-8.46, 4.1, 23.02], [-6.92, 4.93, 23.3], [-8.25, 2.45, 23.48], [-9.58, 7.71, 23.47], [-6.78, 0.0, 23.53], [-11.14, 2.35, 23.83], [-9.65, 4.88, 23.99], [-5.66, 4.25, 24.28], [-9.6, 1.57, 24.01], [-9.57, 6.46, 24.69], [-6.79, 7.39, 25.23], [-11.12, 6.26, 25.41], [-8.33, 6.88, 25.78], [-5.97, 3.87, 25.96], [-9.74, 1.56, 25.72], [-6.91, 1.11, 26.18], [-5.7, 2.22, 25.85], [-8.57, 0.69, 26.61], [-1.58, 0.55, 47.92], [-0.53, 6.43, 48.55], [-0.53, 2.39, 48.59], [-1.55, 4.4, 47.84], [-9.11, 4.44, 46.73], [-4.76, 2.51, 46.7], [-4.84, 6.41, 46.68], [-3.56, 4.47, 46.53], [-1.95, 0.68, 44.88], [-0.57, 6.29, 44.82], [-0.5, 2.62, 44.74], [-1.97, 4.4, 44.85], [-4.74, 6.34, 42.91], [-3.29, 4.56, 42.87], [-8.97, 4.35, 42.8], [-4.73, 2.6, 42.78], [-0.63, 2.51, 41.14], [-1.87, 4.46, 41.05], [-7.49, 4.45, 40.99], [-0.62, 6.39, 40.9], [-10.34, 2.6, 39.27], [-3.35, 4.35, 39.25], [-8.9, 4.55, 39.17], [-10.36, 6.34, 39.13], [-1.94, 0.54, 37.31], [-0.48, 6.49, 37.27], [-0.55, 2.41, 37.2], [-1.92, 4.54, 37.18], [-9.05, 4.45, 35.54], [-4.68, 2.52, 35.45], [-4.68, 6.39, 35.39], [-3.43, 4.45, 35.3], [-1.92, 0.67, 33.67], [-0.55, 6.28, 33.65], [-0.48, 2.62, 33.57], [-1.94, 4.4, 33.53], [-4.9, 6.28, 31.54], [-3.33, 4.61, 31.71], [-9.0, 4.35, 31.65], [-4.74, 2.65, 31.58], [-0.65, 2.67, 29.96], [-2.02, 4.6, 29.77], [-7.65, 4.33, 29.78], [-0.76, 6.59, 29.85], [-0.04, 4.06, 28.02], [-3.3, 4.21, 27.93], [-8.93, 4.56, 27.93], [-10.14, 6.35, 28.52], [-7.19, 4.42, 47.92], [-6.14, 2.55, 48.55], [-6.14, 6.26, 48.59], [-7.17, 0.52, 47.84], [-3.5, 0.57, 46.73], [-10.38, 6.38, 46.7], [-10.45, 2.54, 46.68], [-9.18, 0.59, 46.53], [-7.56, 4.55, 44.88], [-6.19, 2.42, 44.82], [-6.11, 6.49, 44.74], [-7.59, 0.53, 44.85], [-10.36, 2.47, 42.91], [-8.9, 0.68, 42.87], [-3.35, 0.48, 42.8], [-10.34, 6.47, 42.78], [-6.24, 6.39, 41.14], [-7.49, 0.58, 41.05], [-1.87, 0.58, 40.99], [-6.23, 2.52, 40.9], [-4.73, 6.47, 39.27], [-8.97, 0.48, 39.25], [-3.28, 0.68, 39.17], [-4.75, 2.47, 39.13], [-7.55, 4.41, 37.31], [-6.09, 2.62, 37.27], [-6.16, 6.29, 37.2], [-7.53, 0.67, 37.18], [-3.43, 0.58, 35.54], [-10.29, 6.39, 35.45], [-10.29, 2.52, 35.39], [-9.04, 0.58, 35.3], [-7.53, 4.54, 33.67], [-6.16, 2.41, 33.65], [-6.09, 6.49, 33.57], [-7.56, 0.53, 33.53], [-10.36, 2.47, 31.67], [-8.88, 0.69, 31.74], [-3.43, 0.49, 31.7], [-10.32, 6.51, 31.62], [-6.26, 6.16, 29.68], [-7.41, 0.34, 29.87], [-1.91, 0.84, 29.87], [-6.35, 2.39, 29.77], [-5.37, 5.33, 27.41], [-9.23, 0.68, 28.54], [-3.61, 0.32, 28.49], [-4.36, 2.44, 28.66]], "relaxed_positions_A": [[-0.04, 0.75, 7.41], [-2.97, 2.34, 8.04], [-4.02, 1.05, 7.56], [-1.34, 1.63, 7.89], [-3.43, 3.83, 7.69], [-5.53, 6.88, 7.9], [-2.66, 6.31, 8.26], [-3.93, 7.31, 8.52], [-1.16, 6.42, 9.02], [-1.21, 1.58, 9.7], [-2.96, 4.72, 9.01], [-1.27, 4.86, 9.7], [-2.72, 2.3, 9.85], [-4.03, 7.73, 10.19], [-1.15, 7.7, 10.2], [-5.45, 2.43, 10.19], [-4.15, 4.97, 10.32], [-0.03, 4.11, 10.63], [-4.01, 1.61, 10.72], [-4.0, 6.41, 11.27], [-1.17, 7.4, 11.87], [-5.39, 6.51, 12.29], [-2.6, 6.5, 12.27], [-0.32, 3.87, 12.36], [-4.08, 1.69, 12.44], [-1.28, 1.16, 12.74], [-0.0, 2.3, 13.01], [-0.0, 5.22, 13.4], [-2.81, 1.35, 13.56], [-2.81, 6.17, 13.95], [-4.08, 5.03, 14.22], [-1.28, 5.56, 14.52], [-3.12, 7.74, 14.6], [-5.4, 2.66, 14.7], [-2.59, 2.63, 14.72], [-3.97, 3.56, 15.13], [-1.17, 2.56, 15.71], [-1.17, 5.5, 16.26], [-2.81, 0.22, 16.28], [-1.28, 1.03, 16.53], [-2.59, 6.32, 16.81], [-3.97, 3.87, 16.83], [-1.16, 3.87, 16.83], [-5.4, 6.32, 16.85], [-4.08, 1.03, 17.14], [-0.0, 0.22, 17.38], [-3.97, 5.5, 17.41], [-3.97, 2.56, 17.95], [-1.17, 3.56, 18.53], [-5.4, 2.63, 18.95], [-2.59, 2.66, 18.97], [-0.32, 0.0, 19.07], [-4.08, 5.56, 19.14], [-1.28, 5.03, 19.45], [-0.0, 6.17, 19.72], [-0.0, 1.35, 20.1], [-2.81, 5.22, 20.27], [-2.81, 2.3, 20.65], [-4.08, 1.16, 20.92], [-1.26, 1.72, 21.24], [-3.11, 3.88, 21.33], [-5.4, 6.51, 21.4], [-2.59, 6.5, 21.41], [-3.98, 7.41, 21.81], [-1.18, 6.42, 22.42], [-1.21, 1.63, 22.97], [-2.81, 4.12, 23.03], [-1.32, 4.96, 23.38], [-2.64, 2.45, 23.48], [-4.02, 7.74, 23.48], [-1.22, 7.74, 23.49], [-5.53, 2.47, 23.87], [-4.09, 4.9, 23.91], [-0.08, 4.67, 24.63], [-3.98, 1.6, 24.06], [-4.01, 6.46, 24.68], [-1.19, 7.3, 25.18], [-5.45, 6.44, 25.61], [-2.73, 6.81, 25.74], [-0.46, 3.73, 26.04], [-4.11, 1.56, 25.77], [-1.27, 1.0, 26.14], [-0.14, 2.14, 25.64], [-2.92, 0.61, 26.6], [-5.66, 0.75, 7.41], [-8.59, 2.34, 8.04], [-9.63, 1.05, 7.56], [-6.95, 1.63, 7.89], [-9.04, 3.83, 7.69], [-11.15, 6.88, 7.9], [-8.28, 6.31, 8.26], [-9.55, 7.31, 8.52], [-6.77, 6.42, 9.02], [-6.82, 1.58, 9.7], [-8.57, 4.72, 9.01], [-6.88, 4.86, 9.7], [-8.33, 2.3, 9.85], [-9.64, 7.73, 10.19], [-6.77, 7.7, 10.2], [-11.06, 2.43, 10.19], [-9.76, 4.97, 10.32], [-5.64, 4.11, 10.63], [-9.63, 1.61, 10.72], [-9.61, 6.41, 11.27], [-6.79, 7.4, 11.87], [-11.0, 6.51, 12.29], [-8.21, 6.5, 12.27], [-5.93, 3.87, 12.36], [-9.7, 1.69, 12.44], [-6.89, 1.16, 12.74], [-5.61, 2.3, 13.01], [-5.61, 5.22, 13.4], [-8.42, 1.35, 13.56], [-8.42, 6.17, 13.95], [-9.7, 5.03, 14.22], [-6.89, 5.56, 14.52], [-8.74, 7.74, 14.6], [-11.01, 2.66, 14.7], [-8.2, 2.63, 14.72], [-9.59, 3.56, 15.13], [-6.78, 2.56, 15.71], [-6.78, 5.5, 16.26], [-8.42, 0.22, 16.28], [-6.89, 1.03, 16.53], [-8.2, 6.32, 16.81], [-9.58, 3.87, 16.83], [-6.78, 3.87, 16.83], [-11.01, 6.32, 16.85], [-9.7, 1.03, 17.14], [-5.61, 0.22, 17.38], [-9.59, 5.5, 17.41], [-9.59, 2.56, 17.95], [-6.78, 3.56, 18.53], [-11.01, 2.63, 18.95], [-8.2, 2.66, 18.97], [-5.93, 0.0, 19.07], [-9.7, 5.56, 19.14], [-6.89, 5.03, 19.45], [-5.61, 6.17, 19.72], [-5.61, 1.35, 20.1], [-8.42, 5.22, 20.27], [-8.42, 2.3, 20.65], [-9.7, 1.16, 20.92], [-6.86, 1.72, 21.25], [-8.74, 3.88, 21.32], [-11.02, 6.5, 21.4], [-8.19, 6.5, 21.4], [-9.59, 7.4, 21.81], [-6.79, 6.43, 22.42], [-6.82, 1.64, 22.98], [-8.46, 4.11, 23.03], [-6.93, 4.93, 23.31], [-8.25, 2.45, 23.47], [-9.58, 7.71, 23.47], [-6.78, 0.01, 23.53], [-11.15, 2.36, 23.84], [-9.66, 4.89, 23.98], [-5.66, 4.27, 24.31], [-9.6, 1.58, 24.02], [-9.57, 6.47, 24.7], [-6.79, 7.39, 25.24], [-11.12, 6.26, 25.41], [-8.34, 6.9, 25.78], [-5.96, 3.88, 25.99], [-9.74, 1.56, 25.72], [-6.9, 1.11, 26.19], [-5.69, 2.22, 25.89], [-8.57, 0.71, 26.62], [-1.61, 0.53, 47.97], [-0.56, 6.41, 48.6], [-0.56, 2.38, 48.64], [-1.58, 4.38, 47.89], [-9.14, 4.42, 46.78], [-4.79, 2.49, 46.75], [-4.87, 6.4, 46.73], [-3.59, 4.45, 46.58], [-1.98, 0.66, 44.93], [-0.6, 6.28, 44.87], [-0.52, 2.6, 44.79], [-2.0, 4.38, 44.9], [-4.77, 6.33, 42.96], [-3.31, 4.54, 42.92], [-8.99, 4.34, 42.85], [-4.76, 2.59, 42.83], [-0.66, 2.5, 41.2], [-1.9, 4.44, 41.1], [-7.52, 4.44, 41.04], [-0.65, 6.37, 40.95], [-10.37, 2.59, 39.32], [-3.38, 4.33, 39.3], [-8.93, 4.54, 39.22], [-10.39, 6.32, 39.18], [-1.97, 0.52, 37.36], [-0.51, 6.48, 37.32], [-0.57, 2.4, 37.25], [-1.95, 4.52, 37.23], [-9.08, 4.43, 35.6], [-4.71, 2.5, 35.5], [-4.71, 6.37, 35.44], [-3.46, 4.44, 35.35], [-1.95, 0.65, 33.72], [-0.58, 6.27, 33.7], [-0.51, 2.6, 33.62], [-1.97, 4.39, 33.58], [-4.9, 6.29, 31.63], [-3.34, 4.59, 31.75], [-9.03, 4.31, 31.69], [-4.78, 2.64, 31.63], [-0.65, 2.63, 29.97], [-2.06, 4.53, 29.81], [-7.67, 4.32, 29.85], [-0.77, 6.53, 29.87], [-0.02, 4.07, 28.06], [-3.3, 4.18, 27.92], [-8.91, 4.57, 27.97], [-10.12, 6.37, 28.56], [-7.22, 4.4, 47.97], [-6.17, 2.54, 48.6], [-6.17, 6.25, 48.64], [-7.19, 0.51, 47.89], [-3.53, 0.55, 46.78], [-10.41, 6.36, 46.75], [-10.48, 2.53, 46.73], [-9.21, 0.58, 46.58], [-7.59, 4.53, 44.93], [-6.22, 2.4, 44.87], [-6.14, 6.47, 44.79], [-7.62, 0.51, 44.9], [-10.39, 2.46, 42.96], [-8.93, 0.67, 42.92], [-3.38, 0.46, 42.85], [-10.37, 6.46, 42.83], [-6.27, 6.37, 41.2], [-7.52, 0.57, 41.1], [-1.9, 0.57, 41.04], [-6.26, 2.5, 40.95], [-4.76, 6.46, 39.32], [-9.0, 0.46, 39.3], [-3.31, 0.67, 39.22], [-4.78, 2.45, 39.18], [-7.58, 4.39, 37.36], [-6.12, 2.6, 37.32], [-6.19, 6.27, 37.25], [-7.56, 0.65, 37.23], [-3.46, 0.56, 35.6], [-10.32, 6.38, 35.5], [-10.32, 2.5, 35.44], [-9.07, 0.56, 35.35], [-7.56, 4.52, 33.72], [-6.19, 2.4, 33.7], [-6.12, 6.47, 33.62], [-7.58, 0.52, 33.58], [-10.39, 2.42, 31.74], [-8.9, 0.65, 31.76], [-3.46, 0.49, 31.74], [-10.34, 6.47, 31.68], [-6.25, 6.14, 29.73], [-7.44, 0.28, 29.91], [-1.91, 0.78, 29.93], [-6.39, 2.37, 29.82], [-5.37, 5.33, 27.46], [-9.23, 0.71, 28.56], [-3.63, 0.33, 28.51], [-4.41, 2.46, 28.73]], "largest_force_eV_per_A": 0.032}, "notes_on_the_results": {"warnings": ["Alone, the slab of Si₃N₄ has states deep in its gap, as a face that isn't fully reconstructed does. Its bare levels, the dipole and the work may therefore be far from a real surface's, and so may the line-up where the crystals hardly bond.", "r²SCAN all but closes Cu₂SnS₃'s gap, so its edges are less sure.", "The joined cell has rearranged, moving an atom of Sn in Cu₂SnS₃ by 1.7 Å, and another search could end elsewhere."]}, "run_times": ["structure search with the learned potential PET-MAD and D3 (264 atoms): 1,728 s on 16 vCPUs (AMD EPYC).", "r²SCAN+rVV10 potentials and edges of a bulk crystal in our DFT code, 2 runs (12 to 28 atoms): 8 to 27 s each on 16 vCPUs (AMD EPYC, Intel Xeon).", "HSE06 band edges of a bulk crystal in our DFT code, 2 runs (12 to 28 atoms): 12 to 27 s each on 16 vCPUs (AMD EPYC).", "r²SCAN+rVV10 relaxation of a slab in our DFT code, 7 runs (96 to 264 atoms): 93 to 2,932 s each on 16 vCPUs (Intel Xeon).", "r²SCAN+rVV10 single point of a slab in our DFT code, 7 runs (96 to 264 atoms): 100 to 792 s each on 16 vCPUs (AMD EPYC, Intel Xeon)."]}